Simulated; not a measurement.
{"formula": "Au13Ga5", "space_group": "Pm", "property": "Bader charges", "method": {"name": "r²SCAN, with Bader's analysis of the density", "program": "our DFT code", "known_error": "In our tests on over 100 crystals, our DFT code's and VASP's mean charges of an element differed by 0.01 e in the median, and by about 0.3 e at most, in perchlorates, where our DFT code's match a calculation with all the electrons."}, "notes": ["Sites are numbered by element in the order of the structure's list, and are given only where an element's atoms differ by 0.05 e or more.", "A Bader charge is not an oxidation state: in a salt it's usually smaller, and in an alloy it also counts how the atoms share the space.", "Our own script averages the atoms' charges, and gives any maximum of the density on a bond between two like atoms of a non-metal or metalloid to those atoms.", "Electrons between the atoms, as in an electride, count as an atom's unless the density has a maximum there.", "The values leave out spin–orbit coupling."], "structure": {"cell": {"a": 7.809, "b": 2.938, "c": 13.36, "beta": 89.86}, "sites": [["Au", "1a", 0, 0, 0], ["Au", "1a", -0.0127, 0, 0.2862], ["Au", "1a", 0.0616, 0, 0.6374], ["Au", "1a", 0.4932, 0, 0.7796], ["Au", "1a", 0.489, 0, 0.4905], ["Au", "1a", 0.5564, 0, 0.141], ["Au", "1a", 0.8502, 0, 0.8084], ["Au", "1b", 0.1561, 0.5, 0.4495], ["Au", "1b", 0.172, 0.5, 0.8331], ["Au", "1b", 0.2288, 0.5, 0.1437], ["Au", "1b", 0.6427, 0.5, 0.9538], ["Au", "1b", 0.6571, 0.5, 0.3272], ["Au", "1b", 0.7265, 0.5, 0.6303], ["Ga", "1a", 0.3479, 0, 0.9724], ["Ga", "1a", 0.3435, 0, 0.3063], ["Ga", "1a", 0.8462, 0, 0.4734], ["Ga", "1b", 0.3467, 0.5, 0.6386], ["Ga", "1b", 0.8454, 0.5, 0.1377]], "relaxed_in": "r²SCAN", "starting_structure": "a guess, made by putting other elements into another crystal's structure, and relaxing or resizing it with learned potentials"}, "values": {"mean_charges_e": {"Au": -0.26, "Ga": 0.67}, "charges_of_unlike_sites_e": {"Au1": -0.29, "Au2": -0.33, "Au3": -0.28, "Au4": -0.26, "Au5": -0.33, "Au6": -0.32, "Au7": -0.07, "Au8": -0.29, "Au9": -0.19, "Au10": -0.3, "Au11": -0.2, "Au12": -0.28, "Au13": -0.2, "Ga1": 0.66, "Ga2": 0.62, "Ga3": 0.64, "Ga4": 0.72, "Ga5": 0.71}, "mean_basin_volumes_Å3": {"Au": 18.8, "Ga": 12.5}}, "ground_state": {"method": "r²SCAN", "program": "our DFT code", "energy_above_hull_meV_per_atom": 59, "magnetic_order": "none"}, "run_times": {"this_property": ["Our DFT code, r²SCAN single point with Bader charges (18 atoms, 300 k-points): 59 s on 16 vCPUs (Intel Xeon)."]}}